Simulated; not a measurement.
{"formula": "Sr3TcH7", "space_group": "P6_3/mmc", "property": "band gap", "method": {"name": "HSE06, without phonons or spin–orbit coupling, but for the values that name the coupling", "program": "dft", "known_error": "In our tests on 150 semiconductors to which it gave 1 to 4 eV, HSE06 missed the measured gap by 0.3 eV on average, and was up to about 1 eV too narrow in ionic ones."}, "values": {"band_gap_eV": 1.97, "gap_type": "indirect", "valence_top_at": "Γ", "conduction_bottom_at": "M", "least_direct_gap_eV": 2.07, "least_direct_gap_at": "M", "band_gap_with_spin_orbit_eV": 1.93}, "structure": {"cell": {"a": 5.473, "c": 12.898}, "sites": [["Sr", "2b", 0, 0, 0.25], ["Sr", "4f", "1/3", "2/3", 0.0622], ["Tc", "2a", 0, 0, 0], ["H", "2c", "1/3", "2/3", 0.25], ["H", "12k", 0.1523, 0.3046, 0.5839]], "relaxed_in": "r²SCAN", "starting_structure": "a guess, made by putting other elements into a known structure and scaling its cell"}, "ground_state": {"method": "r²SCAN", "program": "dft", "energy_above_hull_meV_per_atom": 3, "band_gap_eV": 1.15, "magnetic_order": "none"}, "notes_on_the_results": {"notes": ["The gap with spin–orbit coupling is HSE06's, less the 0.04 eV that the coupling takes from the gap in r²SCAN on this structure."]}, "run_times": {"this_property": ["HSE06 single point with band energies (22 atoms, 75 k-points, bands at 5 k-points): 28 s on 16 vCPUs (Intel Xeon).", "r²SCAN+SOC single point with band energies (22 atoms, 50 k-points, with a search for the band edges over many further k-points): 10 s on 16 vCPUs (Intel Xeon).", "Together these used 10 vCPU-minutes.", "Of these, the runs added for a study of the band edges with spin–orbit coupling (methods run: r²SCAN+SOC) used 2.7 vCPU-minutes.", "A calculation may also rest on runs that weren't added for it."]}}